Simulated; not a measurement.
{"material": "F-43m GaN(100) on Ia-3 Lu₂O₃(100)", "family": "junctions of semiconductors and insulators", "design": {"substrate": "Lu2O3", "film": "GaN F-43m", "fit": 1}, "method": "One abrupt interface between two stoichiometric slabs in vacuum, at 0 K, with the film strained to the substrate. Indices are on the axes of each space group's standard setting. Each crystal was relaxed beforehand in r²SCAN+rVV10 in VASP. The learned potential PET-MAD ranked its faces and endings, and with D3 chose the arrangement, and but for magnetic metals and some other magnets set the film's thinning and inner displacements and each slab's far face, which DFT holds as they are. r²SCAN+rVV10 in our DFT code (PAW, 480 eV, dipole correction) relaxed up to 6 Å on each side of the interface, and the same atoms of each slab alone, for up to three pairs of endings. The values are those of the pair with the highest work of separation less the cost of its two cuts, which is the potential's less what the bare slabs gain in DFT. Band edges are those of the unstrained bulk crystals in HSE06, plus any spin–orbit shift from r²SCAN in VASP, lined up by the atoms' potentials in each slab's middle, and followed to the interface along any field there.", "check_against_measurements": {"summary": "The valence offsets were compared with published measurements on 103 pairs, whatever face was measured, and the conduction offsets on 40, many of them derived from measured gaps. They were 0.91 and 0.93 eV off (root mean square). Half of the valence offsets were within 0.38 eV, but 19 missed by over 1 eV, and the worst by 3.9 eV. Sorted afterwards, those with a face that is said to be made neutral by a partly filled plane, or with a warning of a field, did no better than predicting no change, and those with a gap of over 6 eV were about 1.2 eV off. The work and the dipole are unchecked. About a fifth of the library was added after this comparison: most of its magnets, ordered alloys and semimetals, every crystal of over 24 atoms, and those with Pr, Nd or a noble gas.", "properties": {"valence offset": {"bar": "missed, with a mean error in a change of 0.92 eV, against a bar of 0.35 and 1.76 for predicting no change", "least_change_taken_as_resolved": "0.95 eV"}, "conduction offset": {"bar": "missed, with a mean error in a change of 0.70 eV, against a bar of 0.35 and 1.42 for predicting no change", "least_change_taken_as_resolved": "0.95 eV"}}}, "warnings": ["The 4f electrons of Lu are held in the core, as for a trivalent atom, by pslibrary's PAW files with an added f projector that was set by agreement with VASP.", "Only those faces of Lu₂O₃ that have small cells were tried, so it may have one of lower energy.", "Nothing tests how far the two crystals would react in time, or whether this interface could be grown. Other faces, endings or oxygen contents can give very different values."], "caution": "Some of these results are doubtful; see the notes after them.", "substrate": {"formula": "Lu2O3", "space_group": "Ia-3", "face": "(100)", "cells_in_the_ending": 1, "outer_planes_before_relaxing": "O, Lu₂ at 1.2 Å, Lu₂ at 1.6 Å, O₇ at 2.4 Å (the cut goes through a plane of O₈, and leaves it partly filled, with O)", "on_the_relaxed_bare_face": "each element's outermost atom lies at a depth of 0.0 Å for O and 1.1 Å for Lu", "hse06_gap_eV": 5.72, "r2scan_rvv10_gap_without_spin_orbit_coupling_eV": 4.64, "spin_orbit_coupling_included": true, "bare_ionisation_energy_eV": 5.42, "bare_electron_affinity_eV": -0.29}, "film": {"formula": "GaN", "space_group": "F-43m", "face": "(100)", "cells_in_the_ending": 2, "outer_planes_before_relaxing": "Ga, N₂ at 1.1 Å, Ga₂ at 2.2 Å", "on_the_relaxed_bare_face": "each element's outermost atom lies at a depth of 0.0 Å for Ga and 0.6 Å for N", "note": "The lattice lengths are the unstrained crystal's, and the bare levels the strained film's.", "hse06_gap_eV": 3.0, "r2scan_rvv10_gap_without_spin_orbit_coupling_eV": 2.14, "spin_orbit_coupling_included": true, "bare_ionisation_energy_eV": 5.59, "bare_electron_affinity_eV": 2.59}, "fit": "10 cells of GaN(100) on 1 of Lu₂O₃(100), with [012] along [001], in 104.8 Å² and 340 atoms; the film is strained by +1.8% and +1.8% in the plane and −2.0% along its normal", "values": {"valence_offset_eV": 1.62, "conduction_offset_eV": -1.09, "work_of_separation_J_per_m2": 2.95, "shortest_distance_across_A": 1.82, "interface_dipole_eV": 1.79, "alignment": "straddling (type I), with the lower conduction edge in GaN and the higher valence edge in GaN"}, "standard_errors": {}, "definitions": {"valence_offset_eV": "The film's valence edge less the substrate's.", "conduction_offset_eV": "The film's conduction edge less the substrate's.", "work_of_separation_J_per_m2": "The energy to part the interface into two relaxed slabs, with the film still strained.", "shortest_distance_across_A": "The shortest distance between an atom of the substrate and one of the film.", "interface_dipole_eV": "How far joining raises the film's levels against the substrate's, from where a common vacuum level puts them."}, "search": ["the learned potential PET-MAD, with D3's dispersion, relaxed 128 placings of 4 pairs of endings, and has a work of separation of 2.97 J/m² for this one", "Lu₂O₃ ends, before relaxing and in one cell of its face, in O, Lu₂ at 1.2 Å, Lu₂ at 1.6 Å, O₇ at 2.4 Å (the cut goes through a plane of O₈, and leaves it partly filled, with O)", "GaN(100) is made neutral by a partly filled outer plane, and ends, before relaxing and in 2 cells of its face, in Ga, N₂ at 1.1 Å, Ga₂ at 2.2 Å"], "other_endings": ["in the same DFT with Lu₂O₃ ending in O₂, Lu₂ at 1.2 Å, Lu₂ at 1.6 Å, O₆ at 2.4 Å (the cut goes through a plane of O₈, and leaves it partly filled, with O₂) and GaN ending in N, Ga₂ at 1.1 Å, N₂ at 2.2 Å, which ranks 0.86 J/m² behind: valence offset +0.36 eV, conduction offset −2.35 eV, dipole +1.72 eV and work of separation 2.44 J/m², with a bare ionisation energy of 7.80 eV for Lu₂O₃, a bare ionisation energy of 9.16 eV for GaN and Ga–O nearest across (its joined cell's furthest atom, of O, moved 2.55 Å; less sure, for states deep in a bare slab's gap, a rearranged joined cell and the start of a reaction or of mixing)", "in the same DFT with GaN ending in N, Ga₂ at 1.1 Å, N₂ at 2.2 Å, which ranks 1.46 J/m² behind: valence offset −1.28 eV, conduction offset −3.99 eV, dipole +2.46 eV and work of separation 1.90 J/m², with a bare ionisation energy of 9.16 eV for GaN and Ga–O nearest across (its joined cell's furthest atom, of O, moved 0.75 Å; less sure, for a field in a slab, next to no gap in the joined cell, states deep in a bare slab's gap and a rearranged bare slab)"], "bonding": "shortest distance across 1.82 Å (Ga–O, the film's atom first); contacts within 1.17 times their covalent radii and 0.7 Å of both atoms' shortest: Ga–O 5.7 per nm² at 1.82–1.98 Å, N–Lu 7.6 per nm² at 2.20–2.44 Å", "structure": {"cell_A": [[10.239, 0.0, 0.0], [0.0, 10.239, 0.0], [0.0, 0.0, 56.0]], "symbols": "O Lu Lu Lu Lu O O O O O O O O O O O Lu Lu Lu Lu Lu Lu Lu Lu O O O O O O O O O O O O Lu Lu Lu Lu Lu Lu Lu Lu O O O O O O O O O O O O Lu Lu Lu Lu Lu Lu Lu Lu O O O O O O O O O O O O Lu Lu Lu Lu Lu Lu Lu Lu O O O O O O O O O O O O Lu Lu Lu Lu Lu Lu Lu Lu O O O O O O O O O O O O Lu Lu Lu Lu Lu Lu Lu Lu O O O O O O O O O O O O Lu Lu Lu Lu Lu Lu Lu Lu O O O O O O O O O O O Lu Lu Lu Lu O Ga N N Ga Ga N N Ga Ga N N Ga Ga N N Ga Ga N N Ga Ga N N Ga Ga N N Ga Ga N N Ga Ga N N Ga Ga N N Ga Ga N N Ga Ga N N Ga Ga N N Ga Ga N N Ga Ga N N Ga Ga N N Ga Ga N N Ga Ga N N Ga Ga N N Ga Ga N N Ga Ga N N Ga Ga N N Ga Ga N N Ga Ga N N Ga Ga N N Ga Ga N N Ga Ga N N Ga Ga N N Ga Ga N N Ga Ga N N Ga Ga N N Ga Ga N N Ga Ga N N Ga Ga N N Ga Ga N N Ga Ga N N Ga Ga N N Ga Ga N N Ga Ga N N Ga Ga N N Ga Ga N N Ga Ga N N Ga Ga N N Ga Ga N N Ga Ga N N Ga", "substrate_atoms": 160, "positions_from_the_learned_potential_A": [[8.64, 6.4, 7.39], [4.77, 7.44, 8.6], [9.75, 7.62, 8.6], [2.53, 0.13, 8.93], [7.92, 5.1, 8.85], [1.36, 8.55, 9.33], [9.25, 3.62, 9.6], [6.37, 6.76, 9.55], [3.85, 1.58, 9.57], [3.63, 6.19, 9.65], [8.79, 9.01, 9.68], [6.96, 0.85, 9.82], [6.46, 4.0, 10.03], [1.24, 1.13, 10.13], [9.1, 6.34, 10.16], [4.07, 9.03, 9.69], [7.63, 7.8, 11.03], [7.76, 2.46, 10.78], [2.67, 2.43, 11.09], [2.55, 7.62, 10.99], [5.29, 0.43, 10.82], [10.12, 4.73, 11.15], [10.18, 9.93, 11.0], [5.22, 5.33, 11.01], [9.19, 1.22, 12.08], [4.03, 3.87, 12.05], [6.14, 9.03, 12.05], [1.13, 6.34, 12.0], [3.58, 1.1, 12.38], [1.57, 9.1, 12.31], [6.69, 6.24, 12.37], [8.69, 4.01, 12.43], [3.88, 6.68, 12.47], [6.37, 1.62, 12.45], [8.98, 8.69, 12.52], [1.26, 3.55, 12.38], [2.58, 5.12, 13.26], [7.64, 0.05, 13.25], [9.9, 2.55, 13.61], [0.33, 7.69, 13.59], [5.44, 7.68, 13.59], [4.82, 2.54, 13.6], [7.67, 5.12, 13.95], [2.56, 10.23, 13.93], [6.35, 3.56, 14.73], [3.89, 8.68, 14.73], [1.23, 1.56, 14.73], [9.01, 6.68, 14.73], [6.68, 9.13, 14.85], [8.68, 1.11, 14.85], [3.56, 4.01, 14.85], [1.56, 6.23, 14.85], [1.11, 9.01, 15.19], [6.23, 6.35, 15.19], [4.01, 1.23, 15.19], [9.13, 3.89, 15.19], [2.56, 2.56, 16.18], [2.56, 7.68, 16.18], [7.68, 7.68, 16.18], [7.68, 2.56, 16.18], [0.0, 5.46, 16.18], [5.12, 9.9, 16.18], [5.12, 4.78, 16.18], [0.0, 0.34, 16.18], [4.01, 6.35, 17.18], [9.13, 9.01, 17.18], [1.11, 3.89, 17.18], [6.23, 1.23, 17.18], [8.68, 6.23, 17.51], [6.68, 4.01, 17.51], [1.56, 1.11, 17.51], [3.56, 9.13, 17.51], [9.01, 1.56, 17.63], [1.23, 6.68, 17.63], [3.89, 3.56, 17.63], [6.35, 8.68, 17.63], [7.68, 0.0, 18.4], [2.56, 5.12, 18.4], [4.78, 7.68, 18.74], [5.46, 2.56, 18.74], [0.34, 2.56, 18.74], [9.9, 7.68, 18.74], [2.56, 0.0, 19.08], [7.68, 5.12, 19.08], [1.23, 8.68, 19.85], [9.01, 3.56, 19.85], [6.35, 6.68, 19.85], [3.89, 1.56, 19.85], [1.56, 4.01, 19.97], [3.56, 6.23, 19.97], [8.68, 9.13, 19.97], [6.68, 1.11, 19.97], [6.23, 3.89, 20.3], [1.11, 1.23, 20.3], [9.13, 6.35, 20.3], [4.01, 9.01, 20.3], [7.68, 7.68, 21.3], [7.68, 2.56, 21.3], [2.56, 2.56, 21.3], [2.56, 7.68, 21.3], [5.12, 0.34, 21.3], [0.0, 4.78, 21.3], [0.0, 9.9, 21.3], [5.12, 5.46, 21.3], [9.13, 1.23, 22.3], [4.01, 3.89, 22.3], [6.23, 9.01, 22.3], [1.11, 6.35, 22.3], [3.56, 1.11, 22.63], [1.56, 9.13, 22.63], [6.68, 6.23, 22.63], [8.68, 4.01, 22.63], [3.89, 6.68, 22.75], [6.35, 1.56, 22.75], [9.01, 8.68, 22.75], [1.23, 3.56, 22.75], [2.58, 5.11, 23.53], [7.69, 10.24, 23.51], [9.88, 2.58, 23.9], [0.33, 7.7, 23.86], [5.47, 7.64, 23.85], [4.79, 2.58, 23.91], [7.65, 5.07, 24.26], [2.56, 0.02, 24.2], [6.3, 3.55, 25.06], [3.96, 8.73, 24.97], [1.21, 1.55, 24.99], [8.99, 6.66, 25.04], [6.77, 9.03, 25.09], [8.63, 1.09, 25.11], [3.57, 4.03, 25.19], [1.65, 6.31, 25.04], [1.13, 9.05, 25.38], [6.12, 6.28, 25.51], [4.06, 1.23, 25.5], [9.09, 3.89, 25.49], [2.45, 2.6, 26.4], [2.63, 7.66, 26.33], [7.62, 7.65, 26.44], [7.59, 2.52, 26.48], [0.13, 5.6, 26.46], [5.23, 9.87, 26.39], [5.03, 4.8, 26.73], [10.18, 0.28, 26.46], [3.65, 6.23, 27.65], [8.93, 9.04, 27.36], [1.2, 4.0, 27.24], [6.24, 1.02, 27.71], [6.62, 3.85, 27.92], [1.41, 1.16, 27.89], [3.89, 9.52, 28.05], [8.97, 1.68, 27.93], [1.05, 7.27, 27.63], [3.79, 3.14, 28.09], [6.24, 8.33, 27.86], [7.84, 10.09, 28.79], [2.22, 6.84, 29.24], [4.22, 1.25, 28.94], [10.09, 3.37, 28.77], [9.23, 5.29, 28.24], [7.09, 7.64, 48.61], [0.42, 7.18, 48.07], [7.62, 6.04, 48.08], [8.12, 9.68, 46.97], [9.14, 6.61, 46.97], [9.64, 5.07, 45.86], [8.63, 8.15, 45.86], [0.95, 5.59, 44.77], [8.11, 4.56, 44.77], [0.43, 7.12, 43.67], [7.6, 6.1, 43.67], [10.16, 3.54, 42.57], [9.14, 6.61, 42.57], [9.65, 5.07, 41.47], [8.63, 8.14, 41.47], [7.09, 7.63, 40.37], [10.16, 8.66, 40.37], [0.43, 7.12, 39.26], [7.6, 6.1, 39.26], [8.11, 9.68, 38.16], [9.14, 6.61, 38.16], [9.65, 5.07, 37.06], [8.63, 8.14, 37.06], [0.95, 5.58, 35.96], [8.11, 4.56, 35.96], [0.43, 7.12, 34.86], [7.62, 6.1, 34.87], [8.12, 9.7, 33.76], [9.13, 6.64, 33.75], [9.64, 5.04, 32.7], [8.62, 8.19, 32.65], [7.06, 7.7, 31.53], [10.15, 8.65, 31.52], [0.42, 7.04, 30.53], [7.55, 6.16, 30.57], [9.11, 6.4, 29.68], [2.99, 9.68, 48.61], [6.56, 9.23, 48.07], [3.53, 8.09, 48.08], [4.02, 1.49, 46.97], [5.04, 8.66, 46.97], [5.55, 7.12, 45.86], [4.53, 10.2, 45.86], [7.09, 7.63, 44.77], [4.02, 6.61, 44.77], [6.58, 9.17, 43.67], [3.51, 8.14, 43.67], [6.07, 5.58, 42.57], [5.04, 8.66, 42.57], [5.55, 7.12, 41.47], [4.53, 10.19, 41.47], [2.99, 9.68, 40.37], [6.07, 0.46, 40.37], [6.58, 9.17, 39.26], [3.51, 8.14, 39.26], [4.02, 1.49, 38.16], [5.04, 8.66, 38.16], [5.55, 7.12, 37.06], [4.53, 10.19, 37.06], [7.09, 7.63, 35.96], [4.02, 6.61, 35.96], [6.59, 9.18, 34.87], [3.5, 8.14, 34.86], [4.01, 1.47, 33.78], [5.05, 8.66, 33.78], [5.57, 7.13, 32.7], [4.54, 10.2, 32.68], [3.06, 9.59, 31.56], [6.06, 0.5, 31.58], [6.49, 9.25, 30.43], [3.59, 8.06, 30.45], [5.06, 8.54, 29.3], [5.04, 3.54, 48.61], [8.61, 3.08, 48.07], [5.57, 1.95, 48.08], [6.07, 5.59, 46.97], [7.09, 2.51, 46.97], [7.6, 0.98, 45.86], [6.58, 4.05, 45.86], [9.14, 1.49, 44.77], [6.07, 0.47, 44.77], [8.63, 3.02, 43.67], [5.55, 2.0, 43.67], [8.11, 9.68, 42.57], [7.09, 2.51, 42.57], [7.6, 0.98, 41.47], [6.58, 4.05, 41.47], [5.04, 3.54, 40.37], [8.11, 4.56, 40.37], [8.63, 3.02, 39.26], [5.55, 2.0, 39.26], [6.07, 5.58, 38.16], [7.09, 2.51, 38.16], [7.6, 0.98, 37.06], [6.58, 4.05, 37.06], [9.14, 1.49, 35.96], [6.07, 0.46, 35.96], [8.62, 3.02, 34.87], [5.55, 2.0, 34.87], [6.07, 5.61, 33.8], [7.08, 2.51, 33.77], [7.61, 0.99, 32.65], [6.55, 4.06, 32.72], [5.01, 3.57, 31.64], [8.05, 4.63, 31.61], [8.54, 3.12, 30.46], [5.56, 2.07, 30.48], [6.9, 3.02, 29.5], [0.95, 5.59, 48.61], [4.51, 5.13, 48.07], [1.48, 3.99, 48.08], [1.97, 7.64, 46.97], [2.99, 4.56, 46.97], [3.5, 3.02, 45.86], [2.49, 6.1, 45.86], [5.04, 3.54, 44.77], [1.97, 2.51, 44.77], [4.53, 5.07, 43.67], [1.46, 4.05, 43.67], [4.02, 1.49, 42.57], [2.99, 4.56, 42.57], [3.51, 3.02, 41.47], [2.48, 6.1, 41.47], [0.95, 5.58, 40.37], [4.02, 6.61, 40.37], [4.53, 5.07, 39.26], [1.46, 4.05, 39.26], [1.97, 7.63, 38.16], [2.99, 4.56, 38.16], [3.51, 3.02, 37.06], [2.48, 6.1, 37.06], [5.04, 3.54, 35.96], [1.97, 2.51, 35.96], [4.52, 5.07, 34.87], [1.45, 4.04, 34.87], [1.97, 7.62, 33.75], [2.99, 4.55, 33.79], [3.48, 3.01, 32.71], [2.49, 6.08, 32.67], [0.94, 5.49, 31.63], [4.1, 6.54, 31.59], [4.47, 5.02, 30.5], [1.47, 3.99, 30.33], [3.19, 4.17, 29.5], [9.14, 1.49, 48.61], [2.46, 1.04, 48.07], [9.67, 10.14, 48.08], [10.16, 3.54, 46.97], [0.95, 0.47, 46.97], [1.45, 9.17, 45.86], [0.44, 2.0, 45.86], [2.99, 9.68, 44.77], [10.16, 8.66, 44.77], [2.48, 0.98, 43.67], [9.65, 10.19, 43.67], [1.97, 7.63, 42.57], [0.95, 0.46, 42.57], [1.46, 9.17, 41.47], [0.43, 2.0, 41.47], [9.14, 1.49, 40.37], [1.97, 2.51, 40.37], [2.48, 0.98, 39.26], [9.65, 10.19, 39.26], [10.16, 3.54, 38.16], [0.95, 0.46, 38.16], [1.46, 9.17, 37.06], [0.43, 2.0, 37.06], [2.99, 9.68, 35.96], [10.16, 8.66, 35.96], [2.46, 0.97, 34.86], [9.66, 10.2, 34.86], [10.15, 3.51, 33.78], [0.95, 0.45, 33.73], [1.47, 9.15, 32.62], [0.41, 2.0, 32.62], [9.09, 1.54, 31.51], [1.99, 2.48, 31.59], [2.59, 0.94, 30.51], [9.67, 10.21, 30.35], [1.04, 0.5, 29.57]], "relaxed_positions_A": [[8.64, 6.4, 7.39], [4.77, 7.44, 8.6], [9.75, 7.62, 8.6], [2.53, 0.13, 8.93], [7.92, 5.1, 8.85], [1.36, 8.55, 9.33], [9.25, 3.62, 9.6], [6.37, 6.76, 9.55], [3.85, 1.58, 9.57], [3.63, 6.19, 9.65], [8.79, 9.01, 9.68], [6.96, 0.85, 9.82], [6.46, 4.0, 10.03], [1.24, 1.13, 10.13], [9.1, 6.34, 10.16], [4.07, 9.03, 9.69], [7.63, 7.8, 11.03], [7.76, 2.46, 10.78], [2.67, 2.43, 11.09], [2.55, 7.62, 10.99], [5.29, 0.43, 10.82], [10.12, 4.73, 11.15], [10.18, 9.93, 11.0], [5.22, 5.33, 11.01], [9.19, 1.22, 12.08], [4.03, 3.87, 12.05], [6.14, 9.03, 12.05], [1.13, 6.34, 12.0], [3.58, 1.1, 12.38], [1.57, 9.1, 12.31], [6.69, 6.24, 12.37], [8.69, 4.01, 12.43], [3.88, 6.68, 12.47], [6.37, 1.62, 12.45], [8.98, 8.69, 12.52], [1.26, 3.55, 12.38], [2.58, 5.12, 13.26], [7.64, 0.05, 13.25], [9.9, 2.55, 13.61], [0.33, 7.69, 13.59], [5.44, 7.68, 13.59], [4.82, 2.54, 13.6], [7.67, 5.12, 13.95], [2.56, 10.23, 13.93], [6.35, 3.56, 14.73], [3.89, 8.68, 14.73], [1.23, 1.56, 14.73], [9.01, 6.68, 14.73], [6.68, 9.13, 14.85], [8.68, 1.11, 14.85], [3.56, 4.01, 14.85], [1.56, 6.23, 14.85], [1.11, 9.01, 15.19], [6.23, 6.35, 15.19], [4.01, 1.23, 15.19], [9.13, 3.89, 15.19], [2.56, 2.56, 16.18], [2.56, 7.68, 16.18], [7.68, 7.68, 16.18], [7.68, 2.56, 16.18], [0.0, 5.46, 16.18], [5.12, 9.9, 16.18], [5.12, 4.78, 16.18], [0.0, 0.34, 16.18], [4.01, 6.35, 17.18], [9.13, 9.01, 17.18], [1.11, 3.89, 17.18], [6.23, 1.23, 17.18], [8.68, 6.23, 17.51], [6.68, 4.01, 17.51], [1.56, 1.11, 17.51], [3.56, 9.13, 17.51], [9.01, 1.56, 17.63], [1.23, 6.68, 17.63], [3.89, 3.56, 17.63], [6.35, 8.68, 17.63], [7.68, 0.0, 18.4], [2.56, 5.12, 18.4], [4.78, 7.68, 18.74], [5.46, 2.56, 18.74], [0.34, 2.56, 18.74], [9.9, 7.68, 18.74], [2.56, 0.0, 19.08], [7.68, 5.12, 19.08], [1.23, 8.68, 19.85], [9.01, 3.56, 19.85], [6.35, 6.68, 19.85], [3.89, 1.56, 19.85], [1.56, 4.01, 19.97], [3.56, 6.23, 19.97], [8.68, 9.13, 19.97], [6.68, 1.11, 19.97], [6.23, 3.89, 20.3], [1.11, 1.23, 20.3], [9.13, 6.35, 20.3], [4.01, 9.01, 20.3], [7.68, 7.68, 21.3], [7.68, 2.56, 21.3], [2.56, 2.56, 21.3], [2.56, 7.68, 21.3], [5.12, 0.34, 21.3], [0.0, 4.78, 21.3], [0.0, 9.9, 21.3], [5.12, 5.46, 21.3], [9.13, 1.23, 22.3], [4.01, 3.89, 22.3], [6.23, 9.01, 22.3], [1.11, 6.35, 22.3], [3.56, 1.11, 22.63], [1.56, 9.13, 22.63], [6.68, 6.23, 22.63], [8.68, 4.01, 22.63], [3.89, 6.68, 22.75], [6.35, 1.56, 22.75], [9.01, 8.68, 22.75], [1.23, 3.56, 22.75], [2.58, 5.11, 23.51], [7.69, 10.24, 23.49], [9.87, 2.58, 23.89], [0.34, 7.7, 23.85], [5.47, 7.63, 23.84], [4.78, 2.57, 23.89], [7.65, 5.07, 24.26], [2.56, 0.01, 24.2], [6.29, 3.56, 25.04], [3.95, 8.72, 24.95], [1.2, 1.54, 24.96], [9.0, 6.65, 25.03], [6.76, 9.03, 25.05], [8.63, 1.11, 25.08], [3.56, 4.01, 25.15], [1.64, 6.31, 25.01], [1.13, 9.05, 25.36], [6.14, 6.28, 25.47], [4.04, 1.22, 25.46], [9.07, 3.88, 25.45], [2.45, 2.58, 26.36], [2.61, 7.65, 26.29], [7.63, 7.67, 26.39], [7.58, 2.51, 26.43], [0.13, 5.56, 26.41], [5.23, 9.86, 26.34], [5.03, 4.8, 26.65], [10.17, 0.3, 26.4], [3.63, 6.18, 27.59], [8.91, 9.07, 27.29], [1.17, 3.96, 27.16], [6.26, 1.01, 27.61], [6.61, 3.86, 27.84], [1.4, 1.15, 27.81], [3.9, 9.54, 27.99], [8.96, 1.68, 27.85], [1.06, 7.23, 27.59], [3.79, 3.12, 28.02], [6.25, 8.36, 27.79], [7.84, 10.12, 28.7], [2.22, 6.81, 29.19], [4.28, 1.26, 28.86], [10.11, 3.35, 28.7], [9.28, 5.27, 28.21], [7.1, 7.65, 48.56], [0.43, 7.2, 48.02], [7.63, 6.06, 48.03], [8.13, 9.7, 46.92], [9.15, 6.63, 46.92], [9.66, 5.09, 45.81], [8.64, 8.16, 45.81], [0.96, 5.6, 44.72], [8.12, 4.58, 44.72], [0.44, 7.14, 43.62], [7.61, 6.11, 43.62], [10.17, 3.55, 42.52], [9.15, 6.62, 42.52], [9.66, 5.09, 41.42], [8.64, 8.16, 41.42], [7.1, 7.65, 40.32], [10.17, 8.67, 40.32], [0.44, 7.14, 39.22], [7.61, 6.11, 39.22], [8.12, 9.7, 38.11], [9.15, 6.62, 38.11], [9.66, 5.09, 37.01], [8.64, 8.16, 37.01], [0.96, 5.6, 35.91], [8.12, 4.58, 35.91], [0.44, 7.14, 34.81], [7.63, 6.12, 34.82], [8.13, 9.71, 33.71], [9.15, 6.65, 33.69], [9.66, 5.06, 32.65], [8.63, 8.21, 32.59], [7.06, 7.72, 31.47], [10.16, 8.67, 31.47], [0.43, 7.06, 30.48], [7.55, 6.17, 30.49], [9.13, 6.41, 29.61], [3.0, 9.7, 48.56], [6.57, 9.24, 48.02], [3.54, 8.11, 48.03], [4.03, 1.51, 46.92], [5.05, 8.67, 46.92], [5.56, 7.14, 45.81], [4.54, 10.21, 45.81], [7.1, 7.65, 44.72], [4.03, 6.63, 44.72], [6.59, 9.18, 43.62], [3.52, 8.16, 43.62], [6.08, 5.6, 42.52], [5.05, 8.67, 42.52], [5.56, 7.14, 41.42], [4.54, 10.21, 41.42], [3.0, 9.7, 40.32], [6.08, 0.48, 40.32], [6.59, 9.18, 39.22], [3.52, 8.16, 39.22], [4.03, 1.5, 38.11], [5.05, 8.67, 38.11], [5.56, 7.14, 37.01], [4.54, 10.21, 37.01], [7.1, 7.65, 35.91], [4.03, 6.62, 35.91], [6.6, 9.19, 34.82], [3.51, 8.16, 34.81], [4.02, 1.48, 33.73], [5.06, 8.68, 33.72], [5.58, 7.15, 32.64], [4.56, 10.21, 32.63], [3.08, 9.61, 31.5], [6.08, 0.52, 31.52], [6.5, 9.28, 30.37], [3.59, 8.06, 30.39], [5.07, 8.54, 29.24], [5.05, 3.56, 48.56], [8.62, 3.1, 48.02], [5.58, 1.96, 48.03], [6.08, 5.6, 46.92], [7.1, 2.53, 46.92], [7.61, 0.99, 45.81], [6.59, 4.07, 45.81], [9.15, 1.51, 44.72], [6.08, 0.48, 44.72], [8.64, 3.04, 43.62], [5.56, 2.02, 43.62], [8.12, 9.7, 42.52], [7.1, 2.53, 42.52], [7.61, 0.99, 41.42], [6.59, 4.06, 41.42], [5.05, 3.55, 40.32], [8.12, 4.58, 40.32], [8.64, 3.04, 39.22], [5.56, 2.02, 39.22], [6.08, 5.6, 38.11], [7.1, 2.53, 38.11], [7.61, 0.99, 37.01], [6.59, 4.06, 37.01], [9.15, 1.5, 35.91], [6.08, 0.48, 35.91], [8.63, 3.03, 34.82], [5.56, 2.01, 34.82], [6.08, 5.62, 33.74], [7.1, 2.53, 33.72], [7.63, 1.01, 32.6], [6.57, 4.08, 32.67], [5.03, 3.58, 31.59], [8.07, 4.65, 31.56], [8.55, 3.14, 30.4], [5.59, 2.1, 30.42], [6.9, 3.1, 29.46], [0.96, 5.6, 48.56], [4.52, 5.15, 48.02], [1.49, 4.01, 48.03], [1.98, 7.65, 46.92], [3.0, 4.58, 46.92], [3.51, 3.04, 45.81], [2.5, 6.12, 45.81], [5.05, 3.55, 44.72], [1.98, 2.53, 44.72], [4.54, 5.09, 43.62], [1.47, 4.06, 43.62], [4.03, 1.5, 42.52], [3.0, 4.58, 42.52], [3.52, 3.04, 41.42], [2.49, 6.11, 41.42], [0.96, 5.6, 40.32], [4.03, 6.62, 40.32], [4.54, 5.09, 39.22], [1.47, 4.06, 39.22], [1.98, 7.65, 38.11], [3.0, 4.58, 38.11], [3.52, 3.04, 37.01], [2.49, 6.11, 37.01], [5.05, 3.55, 35.91], [1.98, 2.53, 35.91], [4.54, 5.09, 34.82], [1.46, 4.06, 34.82], [1.98, 7.64, 33.7], [3.0, 4.57, 33.74], [3.5, 3.02, 32.66], [2.5, 6.09, 32.62], [0.95, 5.51, 31.58], [4.11, 6.56, 31.54], [4.49, 5.03, 30.44], [1.5, 4.02, 30.26], [3.23, 4.17, 29.43], [9.15, 1.51, 48.56], [2.47, 1.05, 48.02], [9.68, 10.15, 48.03], [10.17, 3.56, 46.92], [0.96, 0.48, 46.92], [1.46, 9.18, 45.81], [0.45, 2.02, 45.81], [3.0, 9.7, 44.72], [10.17, 8.67, 44.72], [2.49, 0.99, 43.62], [9.66, 10.21, 43.62], [1.98, 7.65, 42.52], [0.96, 0.48, 42.52], [1.47, 9.18, 41.42], [0.44, 2.02, 41.42], [9.15, 1.5, 40.32], [1.98, 2.53, 40.32], [2.49, 0.99, 39.22], [9.66, 10.21, 39.22], [10.17, 3.55, 38.11], [0.96, 0.48, 38.11], [1.47, 9.18, 37.01], [0.44, 2.02, 37.01], [3.0, 9.7, 35.91], [10.17, 8.67, 35.91], [2.47, 0.98, 34.81], [9.67, 10.21, 34.8], [10.16, 3.53, 33.73], [0.96, 0.47, 33.68], [1.48, 9.17, 32.57], [0.43, 2.02, 32.57], [9.11, 1.56, 31.45], [2.01, 2.49, 31.52], [2.63, 0.96, 30.43], [9.69, 10.24, 30.28], [1.09, 0.48, 29.5]], "largest_force_eV_per_A": 0.018}, "notes_on_the_results": {"known_limit": "Where our DFT code holds a lanthanide's 4f shell in the core, it uses pslibrary's PAW files with an added f projector. That projector was set by agreement with VASP, so a repeat in VASP isn't wholly independent. Our DFT code often warns that a k-mesh, which is shifted off Γ, lacks the crystal's symmetry. For 107 bulk crystals with that warning, the HSE06 gaps were within 0.1 eV of VASP's. Its effect on the slabs is untested. ", "warnings": ["Alone, the slab of Lu₂O₃ has states deep in its gap, as a face that isn't fully reconstructed does. Its bare levels, the dipole and the work may therefore be far from a real surface's, and so may the line-up where the crystals hardly bond.", "GaN's bare levels, and so the dipole, are those of its partly filled plane, and may be far from a real surface's. So may the line-up, where the crystals hardly bond.", "The joined cell has rearranged, moving an atom of O in Lu₂O₃ by 3.5 Å, and another search could end elsewhere.", "The crystals have begun to react or mix, and the values include that. These atoms have lost at least half of their shortest bonds to their own crystal, and are bonded to the other: 1 Lu of Lu₂O₃ (from O to N).", "Alone, the slab of Lu₂O₃ has rearranged, moving an atom of Lu by 2.4 Å. Its bare levels are that slab's, and the work is measured against it."]}, "run_times": ["structure search with the learned potential PET-MAD and D3 (340 atoms): 2,374 s on 16 vCPUs (AMD EPYC).", "r²SCAN+rVV10 potentials and edges of a bulk crystal in our DFT code (40 atoms): 13 s on 16 vCPUs (AMD EPYC).", "HSE06 band edges of a bulk crystal in our DFT code (40 atoms): 102 s on 60 vCPUs (AMD EPYC).", "r²SCAN+rVV10 potentials and edges of a bulk crystal in our DFT code (2 atoms): 6 s on 16 vCPUs (AMD EPYC).", "HSE06 band edges of a bulk crystal in our DFT code (2 atoms): 4 s on 16 vCPUs (AMD EPYC).", "r²SCAN+rVV10 relaxation of a slab in our DFT code, 8 runs (160 to 340 atoms): 787 to 24,961 s each on 16 vCPUs (AMD EPYC, Intel Xeon).", "r²SCAN+rVV10 single point of a slab in our DFT code, 5 runs (160 to 340 atoms): 214 to 5,416 s each on 16 vCPUs (AMD EPYC, Intel Xeon).", "r²SCAN+rVV10 relaxation of a slab in our DFT code, 2 runs (180 atoms): 125 to 148 s each on 16 vCPUs (AMD EPYC).", "r²SCAN+rVV10 single point of a slab in our DFT code, 2 runs (180 atoms): 87 to 102 s each on 16 vCPUs (Intel Xeon)."]}